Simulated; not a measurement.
{"series": "The size of Na on a site of Al in crystals with a gap, at the charge -1", "what_changes": "the host", "about": "These values are gathered from the members' own records, and the series may have further members that aren't given here. A pair of members is compared in the methods that have both. The methods disagree on it if two put it in opposite orders, each by more than any stated margin, and it's otherwise too close to tell if one is within that margin. Signs are counted likewise. A percentage is null where the mean size is within the margin. Agreement between methods doesn't show that they're right.", "quantities": [{"quantity": "the relaxation volume with the Fermi level tied to the valence band's edge, in Å³", "methods_and_checks": ["Plane-wave PAW DFT, from supercells' stresses, with each method on its own lattice. Against measurements, and as a share of their mean size, HSE06 missed the volumes of 12 dopants in Si, Ge, GaAs and diamond by 20% on average, the pressure shifts of 16 levels in Si, Ge, GaAs and InP by 19%, and the traceless dipoles of 6 defects in Si and diamond by 26%, with every clear sign right. Most of those levels' shifts are largely the band's own. No other host was checked, and so no oxide or nitride."], "members": [{"member": "wurtzite AlN", "HSE06": 9.9, "DD-r²SCAN": 9.7, "r²SCAN": 9.5}, {"member": "α-Al2O3", "HSE06": 9.5, "DD-r²SCAN": 9.1, "HSEsol": 9.0}], "agreement": {"margin": 0.7, "all methods": {"on_each_member's_sign": {"agree": 2, "disagree": 0}, "on_each_pair's_order": {"agree": 0, "disagree": 0, "too_close_to_tell": 1}}, "DD-r²SCAN against HSE06": {"on_each_member's_sign": {"agree": 2, "disagree": 0}, "on_each_pair's_order": {"agree": 0, "disagree": 0, "too_close_to_tell": 1}, "mean_difference": -0.3, "mean_absolute_difference_as_percent_of_the_mean_size": 3.1, "mean_absolute_difference_in_changes_between_members_as_percent_of_their_mean_size": null}}}]}